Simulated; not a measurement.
{"formula": "GdYBr3", "space_group": "C2/m", "property": "altermagnetism and spin splitting", "method": {"name": "r²SCAN+rVV10", "program": "dft", "known_error": "Its classing of a given order agreed with a second analysis for all 137 antiferromagnets in our tests, so it is as sure as the calculated order and structure."}, "notes": ["The remaining notes are on the crystal's structure and ground state.", "r²SCAN+rVV10 can choose the wrong magnetic order, or give one to a crystal that really has none."], "caution": "The crystal's structure or ground state is in some doubt; see the notes after the results.", "values": {"is_altermagnet": false, "largest_spin_moment_within_a_sphere_μB": 7.11}, "structure": {"cell": {"a": 16.265, "b": 3.918, "c": 10.724, "beta": 118.9}, "sites": [["Gd", "4i", 0.1355, 0, 0.289], ["Y", "4i", 0.4182, 0, 0.0483], ["Br", "4i", 0.0487, 0, 0.7333], ["Br", "4i", 0.2264, 0, 0.1171], ["Br", "4i", 0.3425, 0, 0.4875]], "relaxed_in": "r²SCAN+rVV10", "starting_structure": "a guess, made by putting other elements into another crystal's structure, and relaxing or resizing it with learned potentials"}, "ground_state": {"method": "r²SCAN+rVV10", "program": "dft", "energy_above_hull_meV_per_atom": 25, "magnetic_order": "antiferromagnetic"}, "notes_on_the_results": {"notes": ["In the calculated order, spins are parallel out to 4.68 Å, and opposed in all of the Gd–Gd pairs at 5.61 Å and in all at 6.84 Å. The real crystal's pattern can be another.", "It isn't an altermagnet, since a translation takes one spin's atoms to the other's, which makes the two spins' bands the same at every k-point. None of the orders that were searched is one.", "The remaining notes are on the crystal's structure and ground state.", "The crystal's relaxation moved far from the starting structure.", "The crystal's strongest bonds, judged by their lengths, formed layers before its relaxation, and now form a three-dimensional network.", "At its size, the gap in r²SCAN+rVV10 is typically 20 to 40% too narrow, by our tests, and can be under half the real one."]}}